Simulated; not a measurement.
{"formula": "Ti8CoAg3", "space_group": "P4/mmm", "property": "Bader charges", "method": {"name": "r²SCAN, with Bader's analysis of the density", "program": "our DFT code", "known_error": "In our tests on over 100 crystals, our DFT code's and VASP's mean charges of an element differed by 0.01 e in the median, and by about 0.3 e at most, in perchlorates, where our DFT code's match a calculation with all the electrons."}, "notes": ["Sites are numbered by element in the order of the structure's list, and are given only where an element's atoms differ by 0.05 e or more.", "A Bader charge is not an oxidation state: in a salt it's usually smaller, and in an alloy it also counts how the atoms share the space.", "Our own script averages the atoms' charges, and gives any maximum of the density on a bond between two like atoms of a non-metal or metalloid to those atoms.", "Electrons between the atoms, as in an electride, count as an atom's unless the density has a maximum there.", "The remaining notes are on the crystal's structure and ground state.", "r²SCAN can give a metal moments that are too large, or that the real one lacks, and can choose the wrong order."], "caution": "The crystal's structure or ground state is in some doubt; see the notes after the results.", "structure": {"cell": {"a": 2.952, "c": 22.621}, "sites": [["Ti", "2g", 0, 0, 0.1493], ["Ti", "2g", 0, 0, 0.3285], ["Ti", "2h", 0.5, 0.5, 0.0669], ["Ti", "2h", 0.5, 0.5, 0.4103], ["Co", "1a", 0, 0, 0], ["Ag", "1b", 0, 0, 0.5], ["Ag", "2h", 0.5, 0.5, 0.2389]], "relaxed_in": "r²SCAN", "starting_structure": "a guess, made by putting other elements into another crystal's structure, and relaxing or resizing it with learned potentials"}, "values": {"mean_charges_e": {"Ti": 0.64, "Co": -1.48, "Ag": -1.0}, "charges_of_unlike_sites_e": {"Ti1": 0.35, "Ti2": 0.66, "Ti3": 0.89, "Ti4": 0.66}, "mean_basin_volumes_Å3": {"Ti": 13.8, "Co": 17.7, "Ag": 22.0}, "electrons_outside_the_atoms_per_formula_unit": 0.62}, "ground_state": {"method": "r²SCAN", "program": "our DFT code", "energy_above_hull_meV_per_atom": 0, "magnetic_order": "ferromagnetic", "kind_of_order_is_decided_in_this_method": false}, "notes_on_the_results": {"notes": ["The density has maxima away from the nuclei, whose 0.62 electrons per formula unit belong to no atom.", "The remaining notes are on the crystal's structure and ground state.", "The magnetic order is undecided, since the lowest states are too close to rank with confidence."]}, "run_times": {"this_property": ["Our DFT code, r²SCAN single point with Bader charges (12 atoms, 576 k-points, spin-polarised): 39 s on 16 vCPUs (AMD EPYC)."]}}